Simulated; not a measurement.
{"material": "P6₃/mmc Ti₂AlN(10-10) on Pnma GeS(100)", "family": "metals on semiconductors and insulators", "design": {"substrate": "GeS", "film": "Ti2AlN", "fit": 1}, "method": "One abrupt interface between two stoichiometric slabs in vacuum, at 0 K, with the film strained to the substrate. Indices are on the axes of each space group's standard setting. Each crystal was relaxed beforehand in r²SCAN+rVV10 in VASP. The learned potential PET-MAD ranked its faces and endings, and with D3 chose the arrangement, and but for magnetic metals and some other magnets set the film's thinning and inner displacements and each slab's far face, which DFT holds as they are. r²SCAN+rVV10 in our DFT code (PAW, 480 eV, dipole correction) relaxed up to 6 Å on each side of the interface, and the same atoms of each slab alone, for up to three pairs of endings. The values are those of the pair with the highest work of separation less the cost of its two cuts, which is the potential's less what the bare slabs gain in DFT. Band edges are those of the unstrained bulk crystals in HSE06, plus any spin–orbit shift from r²SCAN in VASP, lined up by the atoms' potentials in each slab's middle, and followed to the interface along any field there.", "check_against_measurements": {"summary": "The barriers were compared with published measurements on 249 pairs, whatever face was measured and with a pair's two barriers related by its measured gap, and were 0.45 eV off for electrons and 0.53 for holes (root mean square), with the largest misses on wide gaps. Their differences between two substrates under one metal beat predicting none, though for electrons only narrowly without the gaps of over 5 eV, but those between two metals on one substrate didn't: they were 0.44 eV off against 0.38, though 70% of those measured at 0.2 eV or more had the right sign. The works were compared with those of 62 pairs, mostly from liquid drops on ceramics or glass and then raised by 28% (the median by which the solid metals' calculated surface energies exceed their liquids' measured surface tensions), and were 0.76 J/m² too high on average, most of all on nitrides, SiC and diamond, and their differences were worse than predicting none (1.04 against 0.54 J/m²). The dipole is unchecked. Where two metals' barriers were calculated to differ by 0.65 eV or more, the measured difference was typically a third of that, so a ranking of metals is the calculation's, and may not hold in real contacts. The 25 electron barriers that were calculated at 0.6 eV or less, with 1.5 eV or more for holes, were 0.5 eV too low on average. About a fifth of the library was added after this comparison: most of its magnets, ordered alloys and semimetals, every crystal of over 24 atoms, and those with Pr, Nd or a noble gas. Eleven electron barriers with those metals, seven of them Cr's, were then 0.77 eV off, or 0.43 without Cr on BN, which was 2.2 eV too low. Three more were stopped unfinished.", "properties": {"electron barrier": {"bar": "missed, with an error in a change of substrate of 0.63 eV, against a bar of 0.40 and 1.31 for predicting no change", "least_change_taken_as_resolved": "0.65 eV"}, "hole barrier": {"bar": "missed, with an error in a change of substrate of 0.80 eV, against a bar of 0.40 and 1.71 for predicting no change", "least_change_taken_as_resolved": "0.8 eV"}}, "failed": {"a barrier's change between two metals on one substrate": "an error of 0.44 eV, against a bar of 0.40 and 0.38 for predicting no change", "work of separation": "an error in a change of 1.04 J/m², against a bar of 0.45 and 0.54 for predicting no change"}}, "known_limit": "Against measurements of liquid metals on crystals with a gap, this method's works of separation did worse than predicting no change. They are those of ideal, clean faces, and can be many times the measured ones, above all on diamond, SiC and nitrides.", "warnings": ["Nothing tests how far the two crystals would react in time, or whether this interface could be grown. Other faces, endings or oxygen contents can give very different values."], "caution": "Some of these results are doubtful; see the notes after them.", "substrate": {"formula": "GeS", "space_group": "Pnma", "lattice_lengths_A": [10.519, 3.602, 4.409], "face": "(100)", "cells_in_the_ending": 1, "outer_planes_before_relaxing": "GeS, GeS at 2.5 Å", "on_the_relaxed_bare_face": "each element's outermost atom lies at a depth of 0.0 Å for Ge and 0.3 Å for S", "hse06_gap_eV": 1.69, "r2scan_rvv10_gap_without_spin_orbit_coupling_eV": 1.3, "spin_orbit_coupling_included": true, "bare_ionisation_energy_eV": 5.16, "bare_electron_affinity_eV": 3.47}, "film": {"formula": "Ti2AlN", "space_group": "P6_3/mmc", "lattice_lengths_A": [2.975, 2.975, 13.605], "face": "(10-10)", "cells_in_the_ending": 1, "outer_planes_before_relaxing": "Al, Ti₂ at 0.9 Å, N₂ at 1.7 Å, Ti₂Al at 2.6 Å", "on_the_relaxed_bare_face": "each element's outermost atom lies at a depth of 0.0 Å for Al, 0.8 Å for Ti and 1.5 Å for N", "note": "The lattice lengths are the unstrained crystal's, and the bare levels the strained film's.", "bare_work_function_eV": 4.07}, "fit": "2 cells of Ti₂AlN(10-10) on 5 of GeS(100), with [1-210] along [011], in 79.4 Å² and 180 atoms; the film is strained by +2.5% and −4.3% in the plane and +0.3% along its normal", "values": {"electron_barrier_eV": 0.47, "hole_barrier_eV": 1.22, "work_of_separation_J_per_m2": 1.21, "shortest_distance_across_A": 2.23, "interface_dipole_eV": 0.13}, "standard_errors": {}, "definitions": {"electron_barrier_eV": "The substrate's conduction edge less the Fermi level.", "hole_barrier_eV": "The Fermi level less the substrate's valence edge.", "work_of_separation_J_per_m2": "The energy to part the interface into two relaxed slabs, with the film still strained.", "shortest_distance_across_A": "The shortest distance between an atom of the substrate and one of the film.", "interface_dipole_eV": "How far joining raises the film's levels against the substrate's, from where a common vacuum level puts them."}, "search": ["the learned potential PET-MAD, with D3's dispersion, relaxed 32 placings, and has a work of separation of 1.42 J/m² for this one", "GeS ends, before relaxing and in one cell of its face, in GeS, GeS at 2.5 Å", "Ti₂AlN ends, before relaxing and in one cell of its face, in Al, Ti₂ at 0.9 Å, N₂ at 1.7 Å, Ti₂Al at 2.6 Å"], "other_endings": [], "bonding": "shortest distance across 2.23 Å (Al–S, the film's atom first); contacts within 1.17 times their covalent radii and 0.7 Å of both atoms' shortest: Al–S 1.3 per nm² at 2.23 Å, Ti–S 7.6 per nm² at 2.46–2.76 Å, Al–Ge 2.5 per nm² at 2.53–2.65 Å, Ti–Ge 7.6 per nm² at 2.63–2.94 Å", "structure": {"cell_A": [[3.602, 4.409, 0.0], [-10.806, 8.819, 0.0], [0.0, 0.0, 51.84]], "symbols": "Ge S S Ge Ge S S Ge Ge S S Ge Ge S S Ge Ge S S Ge Ge S S Ge Ge S S Ge Ge S S Ge Ge S S Ge Ge S S Ge Ge S S Ge Ge S S Ge Ge S S Ge Ge S S Ge Ge S S Ge Ge S S Ge Ge S S Ge Ge S S Ge Ge S S Ge Ge S S Ge Ge S S Ge Ge S S Ge Ge S S Ge Ge S S Ge Ge S S Ge Al Ti Ti N N Ti Ti Al Ti Ti Al N N Ti Ti Al Ti Ti Al N N Ti Ti Al Ti Ti Al N N Ti Ti Al Ti Ti Al N N Ti Ti Al Al Ti Ti N N Ti Ti Al Ti Ti Al N N Ti Ti Al Ti Ti Al N N Ti Ti Al Ti Ti Al N N Ti Ti Al Ti Ti Al N N Ti Ti Al", "substrate_atoms": 100, "positions_from_the_learned_potential_A": [[-8.11, 7.06, 6.63], [-9.9, 8.66, 6.95], [-4.5, 10.87, 8.98], [-6.3, 9.28, 9.28], [-8.1, 8.24, 12.0], [-6.3, 11.05, 12.29], [-4.5, 8.85, 14.36], [-6.3, 10.44, 14.66], [-8.1, 7.19, 17.26], [-9.91, 8.79, 17.55], [-4.5, 10.99, 19.62], [-6.3, 9.4, 19.92], [-8.1, 8.24, 22.52], [-6.3, 11.05, 22.81], [-4.5, 8.85, 24.88], [-6.3, 10.44, 25.18], [-8.2, 7.37, 27.78], [-9.83, 9.14, 28.33], [-6.86, 8.68, 30.79], [-4.74, 11.12, 30.32], [-0.9, 7.06, 6.63], [-2.7, 8.66, 6.95], [-0.9, 6.47, 8.98], [-2.7, 4.87, 9.28], [-4.5, 3.83, 12.0], [-2.7, 6.64, 12.29], [-0.9, 4.44, 14.36], [-2.7, 6.03, 14.66], [-0.9, 7.19, 17.26], [-2.7, 8.79, 17.55], [-0.9, 6.58, 19.62], [-2.7, 4.99, 19.92], [-4.5, 3.83, 22.52], [-2.7, 6.64, 22.81], [-0.9, 4.44, 24.88], [-2.7, 6.03, 25.18], [-1.13, 6.99, 28.08], [-2.69, 8.81, 28.13], [-1.21, 6.37, 30.53], [-2.85, 4.67, 30.51], [-4.5, 7.06, 6.63], [-6.3, 8.66, 6.95], [-4.5, 6.47, 8.98], [-2.7, 9.28, 9.28], [-4.5, 8.24, 12.0], [-6.3, 6.64, 12.29], [-4.5, 4.44, 14.36], [-6.3, 6.03, 14.66], [-4.5, 7.19, 17.26], [-6.3, 8.79, 17.55], [-4.5, 6.58, 19.62], [-2.7, 9.4, 19.92], [-4.5, 8.24, 22.52], [-6.3, 6.64, 22.81], [-4.5, 4.44, 24.88], [-6.3, 6.03, 25.18], [-4.66, 7.43, 27.32], [-6.34, 8.84, 27.84], [-4.42, 6.58, 30.44], [-2.95, 9.31, 30.41], [-8.11, 11.46, 6.63], [0.9, 4.25, 6.95], [-8.1, 10.87, 8.98], [-9.9, 9.28, 9.28], [2.7, 3.83, 12.0], [0.9, 2.24, 12.29], [-8.1, 8.85, 14.36], [0.9, 1.63, 14.66], [-8.1, 11.6, 17.26], [0.9, 4.38, 17.55], [-8.1, 10.99, 19.62], [-9.91, 9.4, 19.92], [2.7, 3.83, 22.52], [0.9, 2.24, 22.81], [-8.1, 8.85, 24.88], [0.9, 1.63, 25.18], [-8.05, 11.85, 28.15], [0.78, 4.43, 28.46], [-8.2, 11.59, 30.58], [-9.76, 9.73, 30.64], [-0.9, 2.65, 6.63], [-2.7, 4.25, 6.95], [-0.9, 2.06, 8.98], [0.9, 4.87, 9.28], [-0.9, 3.83, 12.0], [-2.7, 2.24, 12.29], [2.7, 4.44, 14.36], [0.9, 6.03, 14.66], [-0.9, 2.78, 17.26], [-2.7, 4.38, 17.55], [-0.9, 2.17, 19.62], [0.9, 4.99, 19.92], [-0.9, 3.83, 22.52], [-2.7, 2.24, 22.81], [2.7, 4.44, 24.88], [0.9, 6.03, 25.18], [-0.94, 2.68, 28.08], [-2.87, 4.16, 28.23], [-0.98, 2.14, 30.59], [0.97, 4.72, 30.95], [-0.28, 3.5, 45.21], [0.58, 0.96, 44.43], [-2.95, 3.84, 44.44], [-3.0, 5.71, 43.78], [-8.37, 10.11, 43.78], [-8.41, 8.3, 42.87], [-4.76, 5.31, 42.86], [-1.18, 2.4, 42.79], [3.29, 4.26, 41.97], [-0.25, 7.14, 41.98], [-3.88, 10.12, 42.0], [-3.89, 4.6, 41.14], [-9.27, 9.0, 41.14], [-7.45, 9.35, 40.27], [-3.91, 6.46, 40.27], [-0.28, 3.5, 40.28], [0.61, 0.95, 39.44], [-2.97, 3.84, 39.44], [-6.58, 6.81, 39.41], [-2.98, 5.7, 38.57], [-8.38, 10.11, 38.57], [-8.36, 8.25, 37.69], [-4.8, 5.35, 37.69], [-1.18, 2.4, 37.7], [3.3, 4.25, 36.87], [-0.26, 7.15, 36.86], [-3.86, 10.13, 37.03], [-3.88, 4.6, 35.97], [-9.29, 9.01, 35.98], [-7.46, 9.35, 35.11], [-3.89, 6.45, 35.09], [-0.27, 3.5, 35.13], [0.63, 0.91, 34.28], [-2.99, 3.88, 34.26], [-6.56, 6.83, 34.67], [-1.13, 7.88, 33.35], [-6.64, 12.35, 33.37], [-8.45, 8.31, 32.59], [-4.71, 5.29, 32.54], [-3.92, 10.05, 32.65], [1.52, 5.7, 45.21], [2.38, 3.17, 44.43], [-1.15, 6.04, 44.44], [-1.19, 7.92, 43.78], [-6.57, 12.31, 43.78], [-6.61, 10.51, 42.87], [-2.96, 7.51, 42.86], [0.62, 4.6, 42.79], [1.49, 2.06, 41.97], [-2.05, 4.94, 41.98], [-5.68, 7.91, 42.0], [-2.09, 6.81, 41.14], [-7.47, 11.21, 41.14], [-5.65, 11.56, 40.27], [-2.11, 8.67, 40.27], [1.52, 5.7, 40.28], [2.41, 3.16, 39.44], [-1.17, 6.04, 39.44], [-4.78, 9.01, 39.41], [-1.18, 7.91, 38.57], [-6.58, 12.32, 38.57], [-6.55, 10.45, 37.68], [-3.01, 7.56, 37.68], [0.62, 4.6, 37.7], [1.5, 2.05, 36.87], [-2.06, 4.95, 36.86], [-5.69, 7.88, 37.04], [-2.07, 6.8, 35.96], [-7.49, 11.22, 35.97], [-5.65, 11.55, 35.11], [-2.11, 8.67, 35.09], [1.53, 5.71, 35.13], [2.44, 3.12, 34.26], [-1.19, 6.09, 34.24], [-4.8, 8.99, 34.82], [-2.93, 5.68, 33.36], [-8.41, 10.14, 33.38], [-6.72, 10.59, 32.39], [-2.81, 7.42, 32.31], [-5.57, 7.89, 32.49]], "relaxed_positions_A": [[-8.11, 7.06, 6.63], [-9.9, 8.66, 6.95], [-4.5, 10.87, 8.98], [-6.3, 9.28, 9.28], [-8.1, 8.24, 12.0], [-6.3, 11.05, 12.29], [-4.5, 8.85, 14.36], [-6.3, 10.44, 14.66], [-8.1, 7.19, 17.26], [-9.91, 8.79, 17.55], [-4.5, 10.99, 19.62], [-6.3, 9.4, 19.92], [-8.1, 8.24, 22.52], [-6.3, 11.05, 22.81], [-4.5, 8.85, 24.88], [-6.3, 10.44, 25.18], [-8.2, 7.35, 27.81], [-9.83, 9.12, 28.29], [-6.81, 8.71, 30.79], [-4.72, 11.1, 30.33], [-0.9, 7.06, 6.63], [-2.7, 8.66, 6.95], [-0.9, 6.47, 8.98], [-2.7, 4.87, 9.28], [-4.5, 3.83, 12.0], [-2.7, 6.64, 12.29], [-0.9, 4.44, 14.36], [-2.7, 6.03, 14.66], [-0.9, 7.19, 17.26], [-2.7, 8.79, 17.55], [-0.9, 6.58, 19.62], [-2.7, 4.99, 19.92], [-4.5, 3.83, 22.52], [-2.7, 6.64, 22.81], [-0.9, 4.44, 24.88], [-2.7, 6.03, 25.18], [-1.11, 7.01, 28.02], [-2.72, 8.81, 28.12], [-1.17, 6.4, 30.42], [-2.83, 4.72, 30.44], [-4.5, 7.06, 6.63], [-6.3, 8.66, 6.95], [-4.5, 6.47, 8.98], [-2.7, 9.28, 9.28], [-4.5, 8.24, 12.0], [-6.3, 6.64, 12.29], [-4.5, 4.44, 14.36], [-6.3, 6.03, 14.66], [-4.5, 7.19, 17.26], [-6.3, 8.79, 17.55], [-4.5, 6.58, 19.62], [-2.7, 9.4, 19.92], [-4.5, 8.24, 22.52], [-6.3, 6.64, 22.81], [-4.5, 4.44, 24.88], [-6.3, 6.03, 25.18], [-4.65, 7.43, 27.36], [-6.34, 8.84, 27.82], [-4.38, 6.6, 30.42], [-2.95, 9.27, 30.44], [-8.11, 11.46, 6.63], [0.9, 4.25, 6.95], [-8.1, 10.87, 8.98], [-9.9, 9.28, 9.28], [2.7, 3.83, 12.0], [0.9, 2.24, 12.29], [-8.1, 8.85, 14.36], [0.9, 1.63, 14.66], [-8.1, 11.6, 17.26], [0.9, 4.38, 17.55], [-8.1, 10.99, 19.62], [-9.91, 9.4, 19.92], [2.7, 3.83, 22.52], [0.9, 2.24, 22.81], [-8.1, 8.85, 24.88], [0.9, 1.63, 25.18], [-8.04, 11.83, 28.17], [0.78, 4.42, 28.38], [-8.24, 11.59, 30.56], [-9.78, 9.76, 30.58], [-0.9, 2.65, 6.63], [-2.7, 4.25, 6.95], [-0.9, 2.06, 8.98], [0.9, 4.87, 9.28], [-0.9, 3.83, 12.0], [-2.7, 2.24, 12.29], [2.7, 4.44, 14.36], [0.9, 6.03, 14.66], [-0.9, 2.78, 17.26], [-2.7, 4.38, 17.55], [-0.9, 2.17, 19.62], [0.9, 4.99, 19.92], [-0.9, 3.83, 22.52], [-2.7, 2.24, 22.81], [2.7, 4.44, 24.88], [0.9, 6.03, 25.18], [-0.93, 2.69, 28.03], [-2.87, 4.18, 28.17], [-0.99, 2.17, 30.47], [0.89, 4.83, 30.83], [-0.27, 3.5, 45.19], [0.59, 0.96, 44.41], [-2.94, 3.84, 44.42], [-2.99, 5.71, 43.76], [-8.36, 10.11, 43.76], [-8.4, 8.3, 42.85], [-4.75, 5.31, 42.84], [-1.17, 2.4, 42.77], [3.3, 4.26, 41.95], [-0.24, 7.15, 41.96], [-3.87, 10.12, 41.98], [-3.88, 4.61, 41.12], [-9.26, 9.01, 41.12], [-7.44, 9.35, 40.25], [-3.9, 6.46, 40.25], [-0.27, 3.5, 40.26], [0.62, 0.96, 39.42], [-2.96, 3.84, 39.42], [-6.57, 6.81, 39.39], [-2.97, 5.7, 38.55], [-8.37, 10.11, 38.55], [-8.36, 8.26, 37.66], [-4.79, 5.35, 37.66], [-1.17, 2.4, 37.72], [3.3, 4.26, 36.85], [-0.23, 7.15, 36.84], [-3.86, 10.13, 36.99], [-3.85, 4.58, 35.94], [-9.29, 9.02, 35.96], [-7.46, 9.36, 35.08], [-3.87, 6.45, 35.08], [-0.27, 3.5, 35.16], [0.61, 0.94, 34.27], [-2.96, 3.86, 34.25], [-6.54, 6.84, 34.68], [-1.08, 7.85, 33.35], [-6.68, 12.39, 33.35], [-8.48, 8.35, 32.56], [-4.7, 5.28, 32.51], [-3.91, 10.08, 32.64], [1.53, 5.71, 45.19], [2.39, 3.17, 44.41], [-1.14, 6.04, 44.42], [-1.18, 7.92, 43.76], [-6.56, 12.31, 43.76], [-6.6, 10.51, 42.85], [-2.95, 7.52, 42.84], [0.63, 4.61, 42.77], [1.5, 2.06, 41.95], [-2.04, 4.94, 41.96], [-5.67, 7.91, 41.98], [-2.08, 6.81, 41.12], [-7.46, 11.21, 41.12], [-5.64, 11.56, 40.25], [-2.1, 8.67, 40.25], [1.53, 5.71, 40.26], [2.42, 3.16, 39.42], [-1.16, 6.04, 39.42], [-4.77, 9.02, 39.39], [-1.17, 7.91, 38.55], [-6.57, 12.32, 38.55], [-6.55, 10.46, 37.66], [-2.99, 7.56, 37.65], [0.63, 4.6, 37.72], [1.5, 2.06, 36.85], [-2.03, 4.94, 36.84], [-5.68, 7.9, 37.01], [-2.04, 6.79, 35.94], [-7.49, 11.23, 35.96], [-5.65, 11.56, 35.08], [-2.09, 8.66, 35.07], [1.53, 5.71, 35.17], [2.42, 3.14, 34.26], [-1.16, 6.08, 34.24], [-4.8, 8.98, 34.77], [-2.89, 5.65, 33.37], [-8.46, 10.18, 33.38], [-6.72, 10.59, 32.42], [-2.83, 7.47, 32.35], [-5.57, 7.88, 32.46]], "largest_force_eV_per_A": 0.071}, "notes_on_the_results": {"warnings": ["The joined cell has rearranged, moving an atom of S in GeS by 2.6 Å, and another search could end elsewhere.", "The crystals have begun to react or mix, and the values include that. These atoms have lost at least half of their shortest bonds to their own crystal, and are bonded to the other: 1 S of GeS (from Ge to Al) and 1 Ge of GeS (from S to Al)."]}, "run_times": ["structure search with the learned potential PET-MAD and D3 (180 atoms): 227 s on 16 vCPUs (Intel Xeon).", "r²SCAN+rVV10 potentials and edges of a bulk crystal in our DFT code (8 atoms): 6 s on 16 vCPUs (Intel Xeon).", "HSE06 band edges of a bulk crystal in our DFT code (8 atoms): 6 s on 16 vCPUs (AMD EPYC).", "r²SCAN+rVV10 relaxation of a slab in our DFT code, 3 runs (80 to 180 atoms): 89 to 846 s each on 16 vCPUs (AMD EPYC, Intel Xeon).", "r²SCAN+rVV10 single point of a slab in our DFT code, 3 runs (80 to 180 atoms): 83 to 312 s each on 16 vCPUs (AMD EPYC, Intel Xeon)."]}